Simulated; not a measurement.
{"formula": "Ba(AsF6)2", "space_group": "P1", "property": "Raman spectrum", "method": {"name": "harmonic modes at Γ, from force constants by displacements in r²SCAN+rVV10, and Born charges and Raman tensors by perturbation theory in r²SCAN, with Placzek's formula for a powder's areas at 532 nm and 300 K, off resonance", "program": "The DFT code, with our own scripts for the modes, their symmetries and their areas", "known_error": "In our tests on 40 insulators, half of 110 measured Raman lines were met within 1.4%, and nine in ten within 7%; the line of largest area was the one that is measured strongest in 8 of 10 crystals (whose spectra we took from memory), and no efficiency was set against a measured one."}, "notes": ["Strongest means of largest area. Widths aren't calculated, and a narrow line may stand taller.", "Only a few kinds of bond are examined in naming a mode's motion, so it may also stretch others.", "Stability away from Γ wasn't calculated.", "The remaining notes are on the crystal's structure and ground state.", "The gap of a halide in r²SCAN+rVV10 is typically 25 to 35% too narrow, by our tests."], "caution": "The crystal's structure or ground state is in some doubt; see the notes after the results.", "values": {"lines_allowed_by_symmetry": 42, "strongest_line_cm-1": 645, "strongest_line_percent_of_area": 45, "strongest_line_efficiency_1e-9_per_cm_per_sr": 48, "total_efficiency_1e-9_per_cm_per_sr": 100, "lines": [{"frequency_cm-1": 42, "symmetry": "A", "area_percent_of_strongest": null, "kinetic_energy_and_motion": "F 65%, As 32%; shifts AsF₆ groups"}, {"frequency_cm-1": 50, "symmetry": "A", "area_percent_of_strongest": 2, "kinetic_energy_and_motion": "F 58%, As 28%; shifts AsF₆ groups"}, {"frequency_cm-1": 69, "symmetry": "A", "area_percent_of_strongest": 1, "kinetic_energy_and_motion": "F 62%, Ba 23%"}, {"frequency_cm-1": 85, "symmetry": "A", "area_percent_of_strongest": 5, "kinetic_energy_and_motion": "F 70%, Ba 22%; turns AsF₆ groups"}, {"frequency_cm-1": 92, "symmetry": "A", "area_percent_of_strongest": "<1", "kinetic_energy_and_motion": "F 93%; turns AsF₆ groups"}, {"frequency_cm-1": 94, "symmetry": "A", "area_percent_of_strongest": 3, "kinetic_energy_and_motion": "F 82%; turns AsF₆ groups"}, {"frequency_cm-1": 98, "symmetry": "A", "area_percent_of_strongest": 2, "kinetic_energy_and_motion": "F 77%, Ba 20%; turns AsF₆ groups"}, {"frequency_cm-1": 105, "symmetry": "A", "area_percent_of_strongest": 3, "kinetic_energy_and_motion": "F 84%; turns AsF₆ groups"}, {"frequency_cm-1": 116, "symmetry": "A", "area_percent_of_strongest": 8, "kinetic_energy_and_motion": "F 65%, As 26%; shifts AsF₆ groups"}, {"frequency_cm-1": 120, "symmetry": "A", "area_percent_of_strongest": 2, "kinetic_energy_and_motion": "F 69%, Ba 24%; turns AsF₆ groups"}, {"frequency_cm-1": 127, "symmetry": "A", "area_percent_of_strongest": 2, "kinetic_energy_and_motion": "F 65%, Ba 28%"}, {"frequency_cm-1": 145, "symmetry": "A", "area_percent_of_strongest": "<1", "kinetic_energy_and_motion": "Ba 53%, F 39%"}, {"frequency_cm-1": 234, "symmetry": "A", "area_percent_of_strongest": "<1", "kinetic_energy_and_motion": "F 100%; bends AsF₆ groups"}, {"frequency_cm-1": 236, "symmetry": "A", "area_percent_of_strongest": "<1", "kinetic_energy_and_motion": "F 100%; bends AsF₆ groups"}, {"frequency_cm-1": 247, "symmetry": "A", "area_percent_of_strongest": "<1", "kinetic_energy_and_motion": "F 99%; bends AsF₆ groups"}, {"frequency_cm-1": 249, "symmetry": "A", "area_percent_of_strongest": "<1", "kinetic_energy_and_motion": "F 100%; bends AsF₆ groups"}, {"frequency_cm-1": 252, "symmetry": "A", "area_percent_of_strongest": "<1", "kinetic_energy_and_motion": "F 99%; bends AsF₆ groups"}, {"frequency_cm-1": 257, "symmetry": "A", "area_percent_of_strongest": "<1", "kinetic_energy_and_motion": "F 100%; bends AsF₆ groups"}, {"frequency_cm-1": 355, "symmetry": "A", "area_percent_of_strongest": 4, "kinetic_energy_and_motion": "F 95%; bends AsF₆ groups"}, {"frequency_cm-1": 357, "symmetry": "A", "area_percent_of_strongest": 3, "kinetic_energy_and_motion": "F 90%; bends AsF₆ groups"}, {"frequency_cm-1": 358, "symmetry": "A", "area_percent_of_strongest": 3, "kinetic_energy_and_motion": "F 88%; bends AsF₆ groups"}, {"frequency_cm-1": 363, "symmetry": "A", "area_percent_of_strongest": 2, "kinetic_energy_and_motion": "F 73%, As 27%; bends AsF₆ groups"}, {"frequency_cm-1": 364, "symmetry": "A", "area_percent_of_strongest": 3, "kinetic_energy_and_motion": "F 72%, As 28%; bends AsF₆ groups"}, {"frequency_cm-1": 367, "symmetry": "A", "area_percent_of_strongest": 3, "kinetic_energy_and_motion": "F 76%, As 24%; bends AsF₆ groups"}, {"frequency_cm-1": 369, "symmetry": "A", "area_percent_of_strongest": 5, "kinetic_energy_and_motion": "F 88%; bends AsF₆ groups"}, {"frequency_cm-1": 376, "symmetry": "A", "area_percent_of_strongest": 10, "kinetic_energy_and_motion": "F 97%; bends AsF₆ groups"}, {"frequency_cm-1": 378, "symmetry": "A", "area_percent_of_strongest": 4, "kinetic_energy_and_motion": "F 91%; bends AsF₆ groups"}, {"frequency_cm-1": 393, "symmetry": "A", "area_percent_of_strongest": 3, "kinetic_energy_and_motion": "F 80%, As 20%; bends AsF₆ groups"}, {"frequency_cm-1": 395, "symmetry": "A", "area_percent_of_strongest": 3, "kinetic_energy_and_motion": "F 80%, As 20%; bends AsF₆ groups"}, {"frequency_cm-1": 414, "symmetry": "A", "area_percent_of_strongest": 1, "kinetic_energy_and_motion": "F 79%, As 21%; bends AsF₆ groups"}, {"frequency_cm-1": 483, "symmetry": "A", "area_percent_of_strongest": 3, "kinetic_energy_and_motion": "F 98%; stretches As–F antisymmetrically"}, {"frequency_cm-1": 494, "symmetry": "A", "area_percent_of_strongest": 3, "kinetic_energy_and_motion": "F 97%; stretches As–F antisymmetrically"}, {"frequency_cm-1": 528, "symmetry": "A", "area_percent_of_strongest": 3, "kinetic_energy_and_motion": "F 97%; stretches As–F antisymmetrically"}, {"frequency_cm-1": 538, "symmetry": "A", "area_percent_of_strongest": 3, "kinetic_energy_and_motion": "F 97%; stretches As–F antisymmetrically"}, {"frequency_cm-1": 627, "symmetry": "A", "area_percent_of_strongest": 1, "kinetic_energy_and_motion": "F 93%; stretches As–F"}, {"frequency_cm-1": 645, "symmetry": "A", "area_percent_of_strongest": 100, "kinetic_energy_and_motion": "F 95%; stretches As–F"}, {"frequency_cm-1": 673, "symmetry": "A", "area_percent_of_strongest": "<1", "kinetic_energy_and_motion": "F 74%, As 26%; stretches As–F antisymmetrically"}, {"frequency_cm-1": 674, "symmetry": "A", "area_percent_of_strongest": "<1", "kinetic_energy_and_motion": "F 73%, As 27%; stretches As–F antisymmetrically"}, {"frequency_cm-1": 733, "symmetry": "A", "area_percent_of_strongest": 2, "kinetic_energy_and_motion": "F 81%, As 19%; stretches As–F antisymmetrically"}, {"frequency_cm-1": 739, "symmetry": "A", "area_percent_of_strongest": 4, "kinetic_energy_and_motion": "F 77%, As 23%; stretches As–F antisymmetrically"}, {"frequency_cm-1": 754, "symmetry": "A", "area_percent_of_strongest": 2, "kinetic_energy_and_motion": "F 80%, As 20%; stretches As–F antisymmetrically"}, {"frequency_cm-1": 778, "symmetry": "A", "area_percent_of_strongest": 22, "kinetic_energy_and_motion": "F 76%, As 24%; stretches As–F antisymmetrically"}], "optical_modes_by_where_symmetry_allows_them": {"Raman and infrared": "42A"}, "mean_electronic_permittivity": 2.04}, "structure": {"cell": {"a": 4.907, "b": 5.307, "c": 9.508, "alpha": 89.7, "beta": 104.37, "gamma": 117.48}, "sites": [["Ba", "1a", 0, 0, 0], ["As", "1a", 0.2495, 0.5433, 0.7354], ["As", "1a", 0.3627, 0.6747, 0.2629], ["F", "1a", 0.0426, 0.512, 0.0935], ["F", "1a", 0.3313, 0.8524, 0.8504], ["F", "1a", 0.1953, 0.2412, 0.6461], ["F", "1a", 0.1375, 0.4071, 0.348], ["F", "1a", 0.1862, 0.8836, 0.2862], ["F", "1a", 0.6294, 0.7476, 0.7139], ["F", "1a", 0.4489, 0.4612, 0.9035], ["F", "1a", 0.562, -0.0669, 0.1511], ["F", "1a", 0.5146, 0.4653, 0.2059], ["F", "1a", 0.676, 0.8453, 0.4116], ["F", "1a", 1.0668, 0.6446, 0.5895], ["F", "1a", 0.9018, 0.3549, 0.7907]], "relaxed_in": "r²SCAN+rVV10", "starting_structure": "a guess, made by putting other elements into another crystal's structure, and relaxing or resizing it with learned potentials"}, "ground_state": {"method": "r²SCAN+rVV10", "program": "dft", "energy_above_hull_meV_per_atom": 0, "magnetic_order": "none"}, "notes_on_the_results": {"notes": ["Its lines under 50 cm⁻¹ aren't counted among the strongest, in the shares or in the efficiencies. They lie close to the laser's own line, and their areas go nearly as the inverse square of an unsure frequency. As calculated, and in percent of the strongest line above 50 cm⁻¹, the area is 2 at 42 cm⁻¹.", "In the vibration at 645 cm⁻¹, with the largest move of an atom taken as 0.1 Å, the first-order changes of length include +0.01 to +0.11 Å for As–F (1.68 to 1.82 Å long, and changing most at 1.75) and −0.06 to 0.00 Å for Ba–F (2.76 to 2.95 Å long, and changing most at 2.76).", "For the three strongest lines above 50 cm⁻¹, the sites with at least 15% of the kinetic energy are: F12 (17%) and F9 (16%) in the A line at 645 cm⁻¹; F10 (40%) and F11 (26%) in the A line at 778 cm⁻¹; F8 (20%) in the A line at 376 cm⁻¹. An element's sites are numbered in the structure's order.", "Polar modes are given at their transverse frequencies, with only the Raman area that is scattered within about 15 cm⁻¹ of those. Their longitudinal and oblique waves scatter at other frequencies, up to 784 cm⁻¹, and are left out of the lines, the total and the shares.", "The remaining notes are on the crystal's structure and ground state.", "The crystal's relaxation moved far from the starting structure."]}, "run_times": {"this_property": ["r²SCAN+rVV10 finite-difference Γ-point phonons with their ground state (15 atoms, 60 k-points): 5.1 min on 16 vCPUs (Intel Xeon).", "r²SCAN DFPT permittivity and Born charges with their ground state (15 atoms, 60 k-points, further k-points of its own for the field's response): 21 s on 16 vCPUs (Intel Xeon).", "r²SCAN DFPT Raman tensors and χ⁽²⁾ with their ground state (15 atoms, 24 k-points, 32-point k-mesh for the density and further k-points of its own for the field's response): 39 s on 16 vCPUs (Intel Xeon).", "Together these used 97 vCPU-minutes."]}}